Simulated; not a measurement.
{"series": "Local modes of H_i in orthorhombic Si₂N₂O, by charge", "what_changes": "the charge", "about": "These values are gathered from the members' own records, and the series may have further members that aren't given here. A pair of members is compared in the methods that have both. The methods disagree on it if two put it in opposite orders, each by more than any stated margin, and it's otherwise too close to tell if one is within that margin. Signs are counted likewise. A percentage is null where the mean size is within the margin. Agreement between methods doesn't show that they're right.", "quantities": [{"quantity": "the harmonic wavenumber of the highest local vibrational mode of the defect's light atoms and their neighbours, in cm⁻¹", "methods_and_checks": ["Plane-wave PAW DFT in VASP, by finite displacements, in cells of 64 to 224 sites. Each method relaxes the defect itself, on one fixed lattice. A mode counts as local only outside the host's phonon bands, so a defect with none may still vibrate faster than one whose mode lies in a gap between them. Another method's value is for the mode that is highest in r²SCAN, though it may not be that method's own highest. It's r²SCAN's value times their ratio, which may be from a smaller cell or fewer k-points. A small v is a vacancy. For modes of H, r²SCAN passed a check against 43 measured lines, mostly stretches, in Si, Ge, III–V and II–VI compounds and oxides. Taking the anharmonic fundamental where one is given, it was 3.3% off on average and 12% at worst, and its changes between defects in one host were 15% off, with the right sign in all 61 that were over 3%. Ten of those stretches have only a harmonic value, which was 5% too high on average. With the same anharmonic shifts, HSE06 was about 4% off (mostly too high), PBEsol 6% (mostly too low) and RPBE 3%."], "members": [{"member": "-1", "note": "In r²SCAN it lies 65% above the host's phonon bands. The light atom with the largest share is H (97%), which is nearest to Si at 1.52 Å.", "r²SCAN": 1989.0, "HSE06": 1996.0, "PBEsol": 1923.0, "RPBE": 2007.0}, {"member": "+1", "note": "In r²SCAN it lies 169% above the host's phonon bands. The light atom with the largest share is H (94%), which is nearest to N at 1.04 Å.", "r²SCAN": 3256.0, "HSE06": 3313.0, "PBEsol": 3144.0, "RPBE": 3219.0}], "agreement": {"margin": 10.0, "all methods": {"on_each_member's_sign": {"agree": 2, "disagree": 0}, "on_each_pair's_order": {"agree": 1, "disagree": 0}}, "HSE06 against r²SCAN": {"on_each_member's_sign": {"agree": 2, "disagree": 0}, "on_each_pair's_order": {"agree": 1, "disagree": 0}, "mean_difference": 32.0, "mean_absolute_difference_as_percent_of_the_mean_size": 1.2, "mean_absolute_difference_in_changes_between_members_as_percent_of_their_mean_size": 3.9}, "PBEsol against r²SCAN": {"on_each_member's_sign": {"agree": 2, "disagree": 0}, "on_each_pair's_order": {"agree": 1, "disagree": 0}, "mean_difference": -89.0, "mean_absolute_difference_as_percent_of_the_mean_size": 3.4, "mean_absolute_difference_in_changes_between_members_as_percent_of_their_mean_size": 3.6}, "RPBE against r²SCAN": {"on_each_member's_sign": {"agree": 2, "disagree": 0}, "on_each_pair's_order": {"agree": 1, "disagree": 0}, "mean_difference": -9.5, "mean_absolute_difference_as_percent_of_the_mean_size": 1.0, "mean_absolute_difference_in_changes_between_members_as_percent_of_their_mean_size": 4.3}}}]}